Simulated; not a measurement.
{"material": "P4₂/mnm MoO₂(100) on R3m InGaZnO₄(11-20)", "family": "metals on semiconductors and insulators", "design": {"substrate": "InGaZnO4", "film": "MoO2 P4_2/mnm", "fit": 1}, "method": "One abrupt interface between two stoichiometric slabs in vacuum, at 0 K, with the film strained to the substrate. Indices are on the axes of each space group's standard setting. Each crystal was relaxed beforehand in r²SCAN+rVV10 in VASP. The learned potential PET-MAD ranked its faces and endings, and with D3 chose the arrangement, and but for magnetic metals and some other magnets set the film's thinning and inner displacements and each slab's far face, which DFT holds as they are. r²SCAN+rVV10 in our DFT code (PAW, 480 eV, dipole correction) relaxed up to 6 Å on each side of the interface, and the same atoms of each slab alone, for up to three pairs of endings. The values are those of the pair with the highest work of separation less the cost of its two cuts, which is the potential's less what the bare slabs gain in DFT. Band edges are those of the unstrained bulk crystals in HSE06, plus any spin–orbit shift from r²SCAN in VASP, lined up by the atoms' potentials in each slab's middle, and followed to the interface along any field there.", "check_against_measurements": {"summary": "The barriers were compared with published measurements on 249 pairs, whatever face was measured and with a pair's two barriers related by its measured gap, and were 0.45 eV off for electrons and 0.53 for holes (root mean square), with the largest misses on wide gaps. Their differences between two substrates under one metal beat predicting none, though for electrons only narrowly without the gaps of over 5 eV, but those between two metals on one substrate didn't: they were 0.44 eV off against 0.38, though 70% of those measured at 0.2 eV or more had the right sign. The works were compared with those of 62 pairs, mostly from liquid drops on ceramics or glass and then raised by 28% (the median by which the solid metals' calculated surface energies exceed their liquids' measured surface tensions), and were 0.76 J/m² too high on average, most of all on nitrides, SiC and diamond, and their differences were worse than predicting none (1.04 against 0.54 J/m²). The dipole is unchecked. Where two metals' barriers were calculated to differ by 0.65 eV or more, the measured difference was typically a third of that, so a ranking of metals is the calculation's, and may not hold in real contacts. The 25 electron barriers that were calculated at 0.6 eV or less, with 1.5 eV or more for holes, were 0.5 eV too low on average. About a fifth of the library was added after this comparison: most of its magnets, ordered alloys and semimetals, every crystal of over 24 atoms, and those with Pr, Nd or a noble gas. Eleven electron barriers with those metals, seven of them Cr's, were then 0.77 eV off, or 0.43 without Cr on BN, which was 2.2 eV too low. Three more were stopped unfinished.", "properties": {"electron barrier": {"bar": "missed, with an error in a change of substrate of 0.63 eV, against a bar of 0.40 and 1.31 for predicting no change", "least_change_taken_as_resolved": "0.65 eV"}, "hole barrier": {"bar": "missed, with an error in a change of substrate of 0.80 eV, against a bar of 0.40 and 1.71 for predicting no change", "least_change_taken_as_resolved": "0.8 eV"}}, "failed": {"a barrier's change between two metals on one substrate": "an error of 0.44 eV, against a bar of 0.40 and 0.38 for predicting no change", "work of separation": "an error in a change of 1.04 J/m², against a bar of 0.45 and 0.54 for predicting no change"}}, "known_limit": "Against measurements of liquid metals on crystals with a gap, this method's works of separation did worse than predicting no change. They are those of ideal, clean faces, and can be many times the measured ones, above all on diamond, SiC and nitrides. Our DFT code often warns that a k-mesh, which is shifted off Γ, lacks the crystal's symmetry. For 107 bulk crystals with that warning, the HSE06 gaps were within 0.1 eV of VASP's. Its effect on the slabs is untested.", "warnings": ["MoO₂ is taken to have no magnetic order, and so has no spin here, whether or not r²SCAN would give it a moment.", "InGaZnO₄ is a small ordered cell, which stands for a crystal whose mixed atoms are usually disordered. Its gap and band edges may differ from a random one's by a few tenths of an eV.", "Nothing tests how far the two crystals would react in time, or whether this interface could be grown. Other faces, endings or oxygen contents can give very different values."], "caution": "Some of these results are doubtful; see the notes after them.", "substrate": {"formula": "InGaZnO4", "space_group": "R3m", "lattice_lengths_A": [3.31, 3.31, 25.721], "face": "(11-20)", "cells_in_the_ending": 1, "outer_planes_before_relaxing": "InGaZnO₄, InGaZnO₄ at 1.7 Å", "on_the_relaxed_bare_face": "each element's outermost atom lies at a depth of 0.0 Å for O, 0.3 Å for In, 0.3 Å for Ga and 0.4 Å for Zn", "hse06_gap_eV": 2.99, "r2scan_rvv10_gap_without_spin_orbit_coupling_eV": 1.71, "spin_orbit_coupling_included": true, "bare_ionisation_energy_eV": 7.15, "bare_electron_affinity_eV": 4.16}, "film": {"formula": "MoO2", "space_group": "P4_2/mnm", "lattice_lengths_A": [4.912, 4.912, 2.706], "face": "(100)", "cells_in_the_ending": 1, "outer_planes_before_relaxing": "O, Mo at 1.1 Å, O at 2.1 Å, O at 2.5 Å", "on_the_relaxed_bare_face": "each element's outermost atom lies at a depth of 0.0 Å for O and 1.3 Å for Mo", "note": "The lattice lengths are the unstrained crystal's, and the bare levels the strained film's.", "bare_work_function_eV": 5.42}, "fit": "7 cells of MoO₂(100) on 2 of InGaZnO₄(11-20), with [01-1] along [1-100], in 98.3 Å² and 259 atoms; the film is strained by +3.6% and +1.9% in the plane and −3.8% along its normal", "values": {"electron_barrier_eV": 0.17, "hole_barrier_eV": 2.82, "work_of_separation_J_per_m2": 0.99, "shortest_distance_across_A": 1.75, "interface_dipole_eV": 1.09}, "standard_errors": {"electron_barrier_eV": 0.2, "hole_barrier_eV": 0.2, "interface_dipole_eV": 0.2}, "definitions": {"electron_barrier_eV": "The substrate's conduction edge less the Fermi level.", "hole_barrier_eV": "The Fermi level less the substrate's valence edge.", "work_of_separation_J_per_m2": "The energy to part the interface into two relaxed slabs, with the film still strained.", "shortest_distance_across_A": "The shortest distance between an atom of the substrate and one of the film.", "interface_dipole_eV": "How far joining raises the film's levels against the substrate's, from where a common vacuum level puts them.", "standard_errors": "Rough allowances for tied endings, a field in a slab, charge in r²SCAN's bands or a semimetal's gap on the k-mesh. They aren't statistical, and leave out the method's own error."}, "search": ["the learned potential PET-MAD, with D3's dispersion, relaxed 32 placings, and has a work of separation of 0.85 J/m² for this one", "InGaZnO₄ ends, before relaxing and in one cell of its face, in InGaZnO₄, InGaZnO₄ at 1.7 Å", "MoO₂ ends, before relaxing and in one cell of its face, in O, Mo at 1.1 Å, O at 2.1 Å, O at 2.5 Å"], "other_endings": [], "bonding": "shortest distance across 1.75 Å (Mo–O, the film's atom first); contacts within 1.17 times their covalent radii and 0.7 Å of both atoms' shortest: Mo–O 2.0 per nm² at 1.75–1.91 Å, O–Ga 1.0 per nm² at 1.90 Å, O–Zn 2.0 per nm² at 2.01–2.03 Å, O–In 3.1 per nm² at 2.18–2.40 Å", "structure": {"cell_A": [[5.733, 0.0, 0.0], [-1.911, 17.147, 0.0], [0.0, 0.0, 44.8]], "symbols": "Zn In Ga O O O O Zn In Ga O O O O Zn In Ga O O O O Zn In Ga O O O O Zn In Ga O O O O Zn In Ga O O O O Zn In Ga O O O O Zn In Ga O O O O Zn In Ga O O O O Zn In Ga O O O O Zn In Ga O O O O Zn In Ga O O O O Zn In Ga O O O O Zn In Ga O O O O Zn In Ga O O O O Zn In Ga O O O O Zn In Ga O O O O Zn In Ga O O O O Zn In Ga O O O O Zn In Ga O O O O Zn In Ga O O O O Zn In Ga O O O O O Mo O O Mo O O Mo O O Mo O O Mo O O Mo O O Mo O O Mo O O Mo O O Mo O O Mo O O Mo O O Mo O O Mo O O Mo O O Mo O O Mo O O Mo O O Mo O O Mo O O Mo O O Mo O O Mo O O Mo O O Mo O O Mo O O Mo O O Mo O O Mo O O Mo O O Mo O O Mo O O Mo O O Mo O O Mo O", "substrate_atoms": 154, "positions_from_the_learned_potential_A": [[0.37, 0.28, 7.66], [1.93, 3.44, 7.55], [3.63, 6.02, 7.56], [1.78, 5.73, 7.43], [3.84, 7.83, 7.32], [3.89, 4.18, 7.29], [0.31, 2.14, 7.4], [1.01, 17.14, 8.94], [4.8, 3.05, 8.96], [0.92, 6.09, 9.04], [4.77, 6.1, 9.1], [1.03, 8.07, 8.93], [0.88, 4.14, 9.27], [2.91, 2.0, 8.96], [-1.89, 17.13, 10.71], [1.91, 2.96, 10.71], [3.82, 6.05, 10.72], [1.92, 6.18, 10.7], [3.87, 8.07, 10.65], [3.79, 4.1, 10.68], [-0.02, 1.94, 10.69], [2.87, 0.01, 12.34], [4.78, 3.03, 12.34], [0.96, 6.06, 12.34], [4.78, 6.07, 12.34], [0.96, 8.02, 12.34], [0.96, 4.11, 12.34], [2.87, 1.97, 12.34], [-0.0, 0.01, 14.0], [1.91, 3.03, 14.0], [3.82, 6.06, 14.0], [1.91, 6.07, 14.0], [3.82, 8.02, 14.0], [3.82, 4.11, 14.0], [0.0, 1.97, 14.0], [2.87, 0.01, 15.65], [4.78, 3.03, 15.65], [0.96, 6.06, 15.65], [4.78, 6.07, 15.65], [0.96, 8.02, 15.65], [0.96, 4.11, 15.65], [2.87, 1.97, 15.65], [-0.0, 0.01, 17.31], [1.91, 3.03, 17.31], [3.82, 6.06, 17.31], [1.91, 6.07, 17.31], [3.82, 8.02, 17.31], [3.82, 4.11, 17.31], [0.0, 1.97, 17.31], [2.87, 0.01, 18.96], [4.78, 3.03, 18.96], [0.96, 6.06, 18.96], [4.78, 6.07, 18.96], [0.96, 8.02, 18.96], [0.96, 4.11, 18.96], [2.87, 1.97, 18.96], [-1.9, 17.11, 20.64], [1.93, 3.02, 20.59], [3.86, 6.05, 20.62], [1.97, 6.16, 20.54], [3.83, 8.05, 20.63], [3.85, 4.13, 20.65], [0.03, 1.95, 20.55], [2.87, 0.02, 22.34], [4.85, 3.05, 22.24], [1.06, 6.17, 22.19], [4.88, 6.19, 22.27], [0.88, 8.17, 22.2], [1.03, 4.25, 22.21], [2.98, 1.98, 22.22], [0.03, 0.13, 23.8], [1.98, 3.15, 23.76], [3.96, 5.82, 23.84], [2.35, 6.56, 23.46], [4.66, 6.81, 25.27], [3.87, 4.01, 23.97], [0.37, 1.94, 23.43], [2.28, 8.85, 7.66], [3.85, 12.01, 7.55], [-0.19, 14.59, 7.56], [3.69, 14.31, 7.43], [0.01, 16.41, 7.32], [0.07, 12.75, 7.29], [2.22, 10.71, 7.4], [-0.9, 8.57, 8.94], [0.98, 11.62, 8.96], [2.83, 14.66, 9.04], [0.95, 14.67, 9.1], [2.94, 16.64, 8.93], [2.79, 12.71, 9.27], [-0.91, 10.57, 8.96], [1.93, 8.55, 10.71], [3.82, 11.54, 10.71], [-0.01, 14.63, 10.72], [3.83, 14.75, 10.7], [0.05, 16.65, 10.65], [-0.03, 12.67, 10.68], [1.89, 10.51, 10.69], [-0.96, 8.58, 12.34], [0.96, 11.61, 12.34], [2.87, 14.63, 12.34], [0.96, 14.65, 12.34], [2.87, 16.6, 12.34], [2.87, 12.68, 12.34], [-0.96, 10.55, 12.34], [1.91, 8.58, 14.0], [3.82, 11.61, 14.0], [0.0, 14.63, 14.0], [3.82, 14.65, 14.0], [0.0, 16.6, 14.0], [0.0, 12.68, 14.0], [1.91, 10.55, 14.0], [-0.96, 8.58, 15.65], [0.96, 11.61, 15.65], [2.87, 14.63, 15.65], [0.96, 14.65, 15.65], [2.87, 16.6, 15.65], [2.87, 12.68, 15.65], [-0.96, 10.55, 15.65], [1.91, 8.58, 17.31], [3.82, 11.61, 17.31], [-0.0, 14.63, 17.31], [3.82, 14.65, 17.31], [0.0, 16.6, 17.31], [-0.0, 12.68, 17.31], [1.91, 10.55, 17.31], [-0.96, 8.58, 18.96], [0.96, 11.61, 18.96], [2.87, 14.63, 18.96], [0.96, 14.65, 18.96], [2.87, 16.6, 18.96], [2.87, 12.68, 18.96], [-0.96, 10.55, 18.96], [1.93, 8.55, 20.55], [3.83, 11.69, 20.6], [0.03, 14.59, 20.69], [3.83, 14.55, 20.65], [0.03, 16.55, 20.68], [0.04, 12.61, 20.68], [1.99, 10.49, 20.5], [-0.9, 8.76, 22.04], [1.01, 11.3, 22.2], [2.89, 14.52, 22.36], [0.95, 14.5, 22.42], [2.86, 16.48, 22.33], [2.71, 12.56, 22.22], [-0.97, 10.65, 22.46], [1.89, 8.41, 23.96], [3.58, 11.73, 24.0], [-0.05, 14.87, 23.99], [4.06, 14.03, 23.79], [-0.07, 16.67, 23.94], [2.15, 12.14, 25.64], [2.06, 10.27, 23.71], [3.23, 6.66, 37.51], [2.42, 5.51, 36.22], [0.74, 4.84, 35.36], [3.68, 4.81, 35.05], [-0.5, 5.54, 33.88], [-0.26, 3.8, 32.89], [3.96, 6.26, 32.64], [2.39, 5.54, 31.56], [0.79, 4.78, 30.49], [3.63, 4.84, 30.32], [-0.56, 5.43, 29.26], [-0.3, 3.84, 28.04], [3.9, 6.17, 27.86], [2.26, 5.75, 26.91], [1.52, 4.41, 25.62], [4.6, 9.11, 37.51], [3.78, 7.96, 36.22], [2.1, 7.29, 35.36], [-0.69, 7.26, 35.05], [0.87, 7.99, 33.88], [1.11, 6.25, 32.89], [-0.4, 8.71, 32.64], [3.75, 7.99, 31.56], [2.18, 7.29, 30.5], [-0.66, 7.25, 30.17], [0.98, 8.13, 29.17], [0.99, 6.31, 28.16], [-0.35, 8.71, 27.67], [3.81, 7.75, 26.62], [2.05, 7.43, 25.83], [0.23, 11.56, 37.51], [-0.59, 10.41, 36.22], [3.47, 9.74, 35.36], [0.68, 9.71, 35.05], [2.23, 10.44, 33.88], [2.47, 8.7, 32.89], [0.96, 11.16, 32.64], [-0.62, 10.44, 31.56], [3.54, 9.69, 30.52], [0.63, 9.72, 30.27], [2.21, 10.26, 29.21], [2.59, 8.66, 28.09], [0.96, 11.05, 27.88], [-0.71, 10.57, 26.96], [4.0, 9.51, 25.72], [2.96, 16.46, 37.51], [2.14, 15.31, 36.22], [0.47, 14.64, 35.36], [3.41, 14.61, 35.05], [-0.77, 15.34, 33.88], [-0.53, 13.6, 32.89], [3.69, 16.06, 32.64], [2.11, 15.34, 31.56], [0.55, 14.58, 30.5], [3.37, 14.62, 30.28], [-0.77, 15.14, 29.2], [-0.46, 13.54, 28.0], [3.72, 15.97, 27.84], [2.03, 15.49, 26.9], [0.79, 14.49, 25.65], [1.6, 14.01, 37.51], [0.78, 12.86, 36.22], [-0.9, 12.19, 35.36], [2.04, 12.16, 35.05], [3.6, 12.89, 33.88], [3.84, 11.15, 32.89], [2.33, 13.61, 32.64], [0.75, 12.89, 31.56], [-0.81, 12.2, 30.49], [2.09, 12.15, 30.16], [3.69, 13.03, 29.18], [3.77, 11.23, 28.14], [2.32, 13.75, 27.75], [0.83, 12.66, 26.64], [-0.65, 11.87, 25.51], [0.5, 1.76, 37.51], [5.42, 0.61, 36.22], [1.83, 17.09, 35.36], [-0.96, 17.05, 35.05], [2.51, 0.64, 33.88], [0.83, 16.05, 32.89], [1.23, 1.36, 32.64], [5.39, 0.64, 31.56], [1.89, 17.07, 30.5], [-0.96, 16.98, 30.25], [2.47, 0.64, 29.33], [0.77, 16.14, 28.11], [1.18, 1.35, 27.98], [5.26, 0.56, 27.07], [2.75, 16.68, 25.51], [1.87, 4.21, 37.51], [1.05, 3.06, 36.22], [5.11, 2.39, 35.36], [2.31, 2.36, 35.05], [3.87, 3.09, 33.88], [4.11, 1.35, 32.89], [2.6, 3.81, 32.64], [1.02, 3.09, 31.56], [5.2, 2.37, 30.48], [2.36, 2.38, 30.26], [3.93, 3.21, 29.25], [3.99, 1.4, 28.15], [2.6, 3.84, 27.84], [1.01, 3.09, 27.02], [0.1, 1.91, 25.84]], "relaxed_positions_A": [[0.37, 0.28, 7.66], [1.93, 3.44, 7.55], [3.63, 6.02, 7.56], [1.78, 5.73, 7.43], [3.84, 7.83, 7.32], [3.89, 4.18, 7.29], [0.31, 2.14, 7.4], [1.01, 17.14, 8.94], [4.8, 3.05, 8.96], [0.92, 6.09, 9.04], [4.77, 6.1, 9.1], [1.03, 8.07, 8.93], [0.88, 4.14, 9.27], [2.91, 2.0, 8.96], [-1.89, 17.13, 10.71], [1.91, 2.96, 10.71], [3.82, 6.05, 10.72], [1.92, 6.18, 10.7], [3.87, 8.07, 10.65], [3.79, 4.1, 10.68], [-0.02, 1.94, 10.69], [2.87, 0.01, 12.34], [4.78, 3.03, 12.34], [0.96, 6.06, 12.34], [4.78, 6.07, 12.34], [0.96, 8.02, 12.34], [0.96, 4.11, 12.34], [2.87, 1.97, 12.34], [0.0, 0.01, 14.0], [1.91, 3.03, 14.0], [3.82, 6.06, 14.0], [1.91, 6.07, 14.0], [3.82, 8.02, 14.0], [3.82, 4.11, 14.0], [0.0, 1.97, 14.0], [2.87, 0.01, 15.65], [4.78, 3.03, 15.65], [0.96, 6.06, 15.65], [4.78, 6.07, 15.65], [0.96, 8.02, 15.65], [0.96, 4.11, 15.65], [2.87, 1.97, 15.65], [0.0, 0.01, 17.31], [1.91, 3.03, 17.31], [3.82, 6.06, 17.31], [1.91, 6.07, 17.31], [3.82, 8.02, 17.31], [3.82, 4.11, 17.31], [0.0, 1.97, 17.31], [2.87, 0.01, 18.96], [4.78, 3.03, 18.96], [0.96, 6.06, 18.96], [4.78, 6.07, 18.96], [0.96, 8.02, 18.96], [0.96, 4.11, 18.96], [2.87, 1.97, 18.96], [-1.89, 17.14, 20.63], [1.9, 3.02, 20.6], [3.85, 6.06, 20.63], [1.96, 6.15, 20.54], [3.83, 8.05, 20.62], [3.82, 4.14, 20.62], [0.01, 1.96, 20.52], [2.91, 0.04, 22.29], [4.78, 3.08, 22.22], [1.04, 6.15, 22.2], [4.86, 6.15, 22.27], [0.87, 8.14, 22.19], [1.01, 4.24, 22.24], [2.93, 1.99, 22.2], [0.06, 0.1, 23.72], [1.89, 3.06, 23.8], [3.94, 5.8, 23.87], [2.36, 6.55, 23.43], [4.66, 6.85, 25.24], [3.8, 3.99, 23.95], [0.25, 1.91, 23.33], [2.28, 8.85, 7.66], [3.85, 12.01, 7.55], [-0.19, 14.59, 7.56], [3.69, 14.31, 7.43], [0.01, 16.41, 7.32], [0.07, 12.75, 7.29], [2.22, 10.71, 7.4], [-0.9, 8.57, 8.94], [0.98, 11.62, 8.96], [2.83, 14.66, 9.04], [0.95, 14.67, 9.1], [2.94, 16.64, 8.93], [2.79, 12.71, 9.27], [-0.91, 10.57, 8.96], [1.93, 8.55, 10.71], [3.82, 11.54, 10.71], [-0.01, 14.63, 10.72], [3.83, 14.75, 10.7], [0.05, 16.65, 10.65], [-0.03, 12.67, 10.68], [1.89, 10.51, 10.69], [-0.96, 8.58, 12.34], [0.96, 11.61, 12.34], [2.87, 14.63, 12.34], [0.96, 14.65, 12.34], [2.87, 16.6, 12.34], [2.87, 12.68, 12.34], [-0.96, 10.55, 12.34], [1.91, 8.58, 14.0], [3.82, 11.61, 14.0], [0.0, 14.63, 14.0], [3.82, 14.65, 14.0], [0.0, 16.6, 14.0], [0.0, 12.68, 14.0], [1.91, 10.55, 14.0], [-0.96, 8.58, 15.65], [0.96, 11.61, 15.65], [2.87, 14.63, 15.65], [0.96, 14.65, 15.65], [2.87, 16.6, 15.65], [2.87, 12.68, 15.65], [-0.96, 10.55, 15.65], [1.91, 8.58, 17.31], [3.82, 11.61, 17.31], [0.0, 14.63, 17.31], [3.82, 14.65, 17.31], [0.0, 16.6, 17.31], [0.0, 12.68, 17.31], [1.91, 10.55, 17.31], [-0.96, 8.58, 18.96], [0.96, 11.61, 18.96], [2.87, 14.63, 18.96], [0.96, 14.65, 18.96], [2.87, 16.6, 18.96], [2.87, 12.68, 18.96], [-0.96, 10.55, 18.96], [1.93, 8.56, 20.57], [3.84, 11.69, 20.62], [0.04, 14.58, 20.7], [3.85, 14.52, 20.63], [0.02, 16.54, 20.66], [0.06, 12.61, 20.68], [1.99, 10.51, 20.52], [-0.9, 8.75, 22.06], [1.04, 11.34, 22.23], [2.95, 14.5, 22.37], [0.99, 14.49, 22.41], [2.87, 16.45, 22.26], [2.78, 12.55, 22.28], [-0.94, 10.64, 22.45], [1.89, 8.4, 23.95], [3.66, 11.62, 24.06], [0.04, 14.94, 23.99], [4.14, 14.13, 23.8], [-0.0, 16.74, 23.9], [2.3, 12.23, 25.58], [2.05, 10.26, 23.71], [3.44, 6.85, 37.47], [2.63, 5.7, 36.17], [0.95, 5.03, 35.31], [3.89, 5.0, 35.01], [-0.29, 5.73, 33.84], [-0.05, 3.99, 32.85], [4.17, 6.45, 32.6], [2.6, 5.73, 31.52], [0.99, 4.96, 30.44], [3.83, 5.01, 30.28], [-0.37, 5.61, 29.19], [-0.16, 4.02, 27.93], [4.06, 6.36, 27.84], [2.44, 5.98, 26.86], [1.62, 4.61, 25.62], [4.81, 9.3, 37.47], [3.99, 8.15, 36.17], [2.31, 7.48, 35.31], [-0.48, 7.45, 35.01], [1.08, 8.18, 33.84], [1.32, 6.44, 32.85], [-0.2, 8.9, 32.6], [3.96, 8.18, 31.52], [2.38, 7.49, 30.44], [-0.46, 7.44, 30.13], [1.18, 8.31, 29.13], [1.17, 6.49, 28.12], [-0.14, 8.91, 27.57], [3.96, 7.98, 26.61], [2.17, 7.62, 25.8], [0.44, 11.75, 37.47], [-0.38, 10.6, 36.17], [3.68, 9.93, 35.31], [0.89, 9.9, 35.01], [2.44, 10.63, 33.84], [2.68, 8.89, 32.85], [1.17, 11.35, 32.6], [-0.41, 10.63, 31.52], [3.74, 9.88, 30.47], [0.84, 9.92, 30.23], [2.43, 10.45, 29.15], [2.81, 8.83, 28.02], [1.17, 11.25, 27.84], [-0.47, 10.77, 26.9], [4.19, 9.73, 25.65], [3.17, 16.65, 37.47], [2.35, 15.5, 36.17], [0.68, 14.83, 35.31], [3.62, 14.8, 35.01], [-0.56, 15.53, 33.84], [-0.32, 13.79, 32.85], [3.9, 16.25, 32.6], [2.32, 15.53, 31.52], [0.75, 14.78, 30.45], [3.59, 14.83, 30.23], [-0.56, 15.34, 29.14], [-0.23, 13.74, 27.94], [3.92, 16.22, 27.8], [2.24, 15.69, 26.84], [1.02, 14.65, 25.59], [1.81, 14.2, 37.47], [0.99, 13.05, 36.17], [-0.69, 12.38, 35.31], [2.25, 12.35, 35.01], [3.81, 13.08, 33.84], [4.05, 11.34, 32.85], [2.53, 13.8, 32.6], [0.96, 13.08, 31.52], [-0.61, 12.39, 30.43], [2.31, 12.34, 30.1], [3.92, 13.23, 29.12], [4.01, 11.4, 28.09], [2.58, 13.95, 27.64], [1.03, 12.86, 26.6], [-0.46, 12.07, 25.46], [0.71, 1.95, 37.47], [5.63, 0.8, 36.17], [2.04, 17.28, 35.31], [-0.75, 17.25, 35.01], [2.72, 0.83, 33.84], [1.04, 16.24, 32.85], [1.44, 1.55, 32.6], [5.6, 0.83, 31.52], [2.12, 17.25, 30.45], [-0.71, 17.2, 30.2], [2.79, 0.88, 29.24], [1.0, 16.33, 28.04], [1.45, 1.54, 27.98], [5.63, 0.83, 26.95], [2.96, 16.87, 25.47], [2.08, 4.4, 37.47], [1.26, 3.25, 36.17], [5.32, 2.58, 35.31], [2.52, 2.55, 35.01], [4.08, 3.28, 33.84], [4.32, 1.54, 32.85], [2.81, 4.0, 32.6], [1.23, 3.28, 31.52], [5.4, 2.55, 30.43], [2.56, 2.57, 30.27], [4.1, 3.35, 29.19], [4.28, 1.62, 27.99], [2.77, 4.04, 27.82], [1.2, 3.27, 26.99], [0.9, 2.0, 25.66]], "largest_force_eV_per_A": 0.091}, "notes_on_the_results": {"warnings": ["The Fermi level has reached r²SCAN's own conduction band, whose carriers hold it back, so the barriers are less sure. The edges are read just behind the relaxed atoms.", "The joined cell has rearranged, moving an atom of O in InGaZnO₄ by 2.9 Å and an atom of O in MoO₂ by 1.3 Å, and another search could end elsewhere.", "The crystals have begun to react or mix, and the values include that. These atoms have lost at least half of their shortest bonds to their own crystal, and are bonded to the other: 1 O of InGaZnO₄ (from Zn to Mo) and 1 O of InGaZnO₄ (from In to Mo)."]}, "run_times": ["structure search with the learned potential PET-MAD and D3 (259 atoms): 914 s on 16 vCPUs (AMD EPYC).", "r²SCAN+rVV10 potentials and edges of a bulk crystal in our DFT code (7 atoms): 7 s on 16 vCPUs (AMD EPYC).", "HSE06 band edges of a bulk crystal in our DFT code (7 atoms): 10 s on 16 vCPUs (AMD EPYC).", "r²SCAN+rVV10 relaxation of a slab in our DFT code, 6 runs (105 to 259 atoms): 216 to 4,075 s each on 16 vCPUs (Intel Xeon).", "r²SCAN+rVV10 single point of a slab in our DFT code (259 atoms): 220 s on 60 vCPUs (AMD EPYC).", "r²SCAN+rVV10 single point of a slab in our DFT code, 2 runs (105 to 154 atoms): 187 to 216 s each on 16 vCPUs (Intel Xeon)."]}